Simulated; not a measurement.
{"formula": "SnGe2O4", "space_group": "P4_2/mbc", "property": "orbital make-up of the electronic states", "method": {"name": "r²SCAN, with Löwdin's projections of the states", "program": "our DFT code", "known_error": "In our tests on 61 crystals, our DFT code and VASP agreed within 0.05 eV on a centre and 1 point on a share nine times in ten, but another choice of orbitals often changes a share by 10 to 60% of itself, and typically moves a centre by 0.1 eV, or by 0.3 for an early metal's d and 0.7 for a metal's p."}, "notes": ["Our DFT code projects the states on free atoms' orbitals, made orthogonal by Löwdin's method, and our own script averages over energy, so counts and shares are approximate.", "A shell's centre is the mean energy of the middle 80% of its filled states, over all its element's atoms, and its marks are the means around their 10% and 90% points. Its count includes its share of the bonds, so a formally empty shell has one too.", "What a shell has below the lowest energy that is counted, as in the 2s bands of N, O and F, is left out, so its count can be short.", "Energies are from the valence-band top, and states are counted down to −12 eV, or −17 for Sn 5s and Ge 4s. A shell may have gaps between its marks, so its centre is a mean and needn't be a level. Weight in a distant band can pull a mark far out, and the centre too.", "The shares of the highest filled and the lowest empty state are means over any states that are degenerate with them. Those within 0.3 eV can differ, since a flatter band nearby can outweigh that state.", "The rest of the states lies in shells that aren't named, such as most elements' outer s, or in no orbital, as between the atoms.", "These states are calculated without spin–orbit coupling, which would split Sn 5p.", "The remaining notes are on the crystal's structure and ground state.", "The gap in r²SCAN is typically 20 to 30% too narrow, by our tests."], "values": {"filled_shells": {"Sn 5s": {"electrons_per_atom": 0.6, "centre_eV": -8.34, "lower_mark_eV": -9.3, "upper_mark_eV": -6.0}, "Sn 5p": {"electrons_per_atom": 0.9, "centre_eV": -5.7, "lower_mark_eV": -7.5, "upper_mark_eV": -3.8}, "Ge 4s": {"electrons_per_atom": 1.6, "centre_eV": -5.13, "lower_mark_eV": -9.3, "upper_mark_eV": -0.5}, "Ge 4p": {"electrons_per_atom": 1.2, "centre_eV": -3.6, "lower_mark_eV": -6.7, "upper_mark_eV": -0.7}, "O 2p": {"electrons_per_atom": 5.0, "centre_eV": -4.5, "lower_mark_eV": -8.1, "upper_mark_eV": -2.3}}, "shares_within_0.3_eV_of_the_valence_band_top_percent": {"O 2p": 38, "Ge 4s": 37, "Ge 4p": 22, "Sn 5p": 1, "the rest": 2}, "shares_within_0.3_eV_of_the_conduction_band_bottom_percent": {"Ge 4p": 34, "Sn 5s": 32, "O 2p": 15, "Ge 4s": 1, "the rest": 18}, "shares_of_the_highest_filled_state_percent": {"O 2p": 40, "Ge 4s": 37, "Ge 4p": 20, "Sn 5p": 1, "the rest": 2}, "shares_of_the_lowest_empty_state_percent": {"Ge 4p": 37, "Sn 5s": 33, "O 2p": 12, "the rest": 19}}, "structure": {"cell": {"a": 8.339, "c": 6.073}, "sites": [["Sn", "4d", 0, 0.5, 0.25], ["Ge", "8h", 0.1585, 0.1711, 0], ["O", "8g", 0.3236, 0.8236, 0.25], ["O", "8h", 0.1082, 0.6269, 0]], "relaxed_in": "r²SCAN", "starting_structure": "a guess, made by putting other elements into another crystal's structure, and relaxing or resizing it with learned potentials"}, "ground_state": {"method": "r²SCAN", "program": "our DFT code", "energy_above_hull_meV_per_atom": 142, "magnetic_order": "none"}, "run_times": {"this_property": ["Our DFT code, r²SCAN single point with density of states (28 atoms, 36 k-points, 441-point k-mesh for the density of states): 30 s on 16 vCPUs (AMD EPYC)."]}}